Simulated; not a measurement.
{"series": "Adsorption of NH3 on monoclinic HfO₂(001), beyond DFT", "what_changes": "how the surface is ended", "about": "These values are gathered from the members' own records, and the series may have further members that aren't given here. A pair of members is compared in the methods that have both. The methods disagree on it if two put it in opposite orders, each by more than any stated margin, and it's otherwise too close to tell if one is within that margin. Signs are counted likewise. A percentage is null where the mean size is within the margin. Agreement between methods doesn't show that they're right.", "quantities": [{"quantity": "adsorption energy, in eV", "methods_and_checks": ["Plane-wave PAW DFT, with one adsorbate in a periodic slab's cell. A learned potential proposed the poses, r²SCAN+rVV10 relaxed the best, and the other functionals took its lowest structure, which they relaxed again on metals and left as it was elsewhere, so another form may be lower in them. Each value is for the lowest structure found in which the adsorbate stays whole, counted from the clean slab and the free adsorbate, and is negative for binding. A member that reacted in every start, or in effect in its lowest structure, is missing. Reactions weren't searched for and no barrier was calculated, so a member with no remark on a lower product may be only metastable too. Members can also differ in their cell, as each one's coverage shows, and unlike surfaces in their slab's thickness and in how fully they're ended. The methods beyond DFT are single points on r²SCAN+rVV10's structures. The RPA takes the whole slab and PBEsol's orbitals, and rSE adds renormalised single excitations. A CCSD(T)-corrected value is RPA+rSE's on the slab, or failing that r²SCAN+rVV10's, plus CCSD(T)'s difference from it on a capped cluster."], "members": [{"member": "bare monoclinic HfO₂(001)", "note": "0.9 per nm²; N bonded to the surface's Hf at 2.35 Å, hydrogen-bonded; counted from a metastable form of the clean slab; in RPA+rSE its class is unchecked against measurements", "RPA+rSE": -1.64, "RPA": -1.52, "r²SCAN+rVV10": -1.64, "rev-vdW-DF2": -1.45, "RPBE-D3": -1.32, "HSE06-D3": -1.58, "ωB97M-V": -1.63}, {"member": "fluorinated monoclinic HfO₂(001), with 7.6 bridging F per nm²", "note": "0.9 per nm²; N bonded to the surface's Hf at 2.33 Å, hydrogen-bonded; counted from a metastable form of the clean slab; in r²SCAN+rVV10 its class is unchecked against measurements; in RPA+rSE its class is unchecked against measurements", "RPA+rSE": -1.57, "RPA": -1.49, "r²SCAN+rVV10": -1.59, "rev-vdW-DF2": -1.44, "RPBE-D3": -1.34, "HSE06-D3": -1.53, "ωB97M-V": -1.59}, {"member": "aminated monoclinic HfO₂(001), with 3.8 bridging NH₂ and 3.8 bridging OH per nm²", "note": "0.9 per nm²; N bonded to the surface's Hf at 2.42 Å, hydrogen-bonded; counted from a metastable form of the clean slab; in r²SCAN+rVV10 its class is unchecked against measurements; in RPA+rSE its class is unchecked against measurements", "RPA+rSE": -0.97, "RPA": -0.84, "r²SCAN+rVV10": -0.96, "rev-vdW-DF2": -0.81, "RPBE-D3": -0.76, "HSE06-D3": -0.91, "ωB97M-V": -0.97}, {"member": "hydroxylated monoclinic HfO₂(001), with 7.6 bridging OH per nm²", "note": "0.9 per nm²; N bonded to the surface's Hf at 2.37 Å, hydrogen-bonded; in r²SCAN+rVV10 its class is unchecked against measurements; in RPA+rSE its class is unchecked against measurements", "RPA+rSE": -1.19, "RPA": -1.06, "r²SCAN+rVV10": -1.19, "rev-vdW-DF2": -1.05, "RPBE-D3": -0.98, "HSE06-D3": -1.13, "ωB97M-V": -1.17}], "agreement": {"margin": 0.05, "all methods": {"on_each_member's_sign": {"agree": 4, "disagree": 0}, "on_each_pair's_order": {"agree": 5, "disagree": 0, "too_close_to_tell": 1}}, "RPA against RPA+rSE": {"on_each_member's_sign": {"agree": 4, "disagree": 0}, "on_each_pair's_order": {"agree": 5, "disagree": 0, "too_close_to_tell": 1}, "mean_difference": 0.115, "mean_absolute_difference_as_percent_of_the_mean_size": 8.6, "mean_absolute_difference_in_changes_between_members_as_percent_of_their_mean_size": 6.7}, "r²SCAN+rVV10 against RPA+rSE": {"on_each_member's_sign": {"agree": 4, "disagree": 0}, "on_each_pair's_order": {"agree": 5, "disagree": 0, "too_close_to_tell": 1}, "mean_difference": -0.0025, "mean_absolute_difference_as_percent_of_the_mean_size": 0.6, "mean_absolute_difference_in_changes_between_members_as_percent_of_their_mean_size": 3.8}, "rev-vdW-DF2 against RPA+rSE": {"on_each_member's_sign": {"agree": 4, "disagree": 0}, "on_each_pair's_order": {"agree": 5, "disagree": 0, "too_close_to_tell": 1}, "mean_difference": 0.155, "mean_absolute_difference_as_percent_of_the_mean_size": 11.5, "mean_absolute_difference_in_changes_between_members_as_percent_of_their_mean_size": 8.4}, "RPBE-D3 against RPA+rSE": {"on_each_member's_sign": {"agree": 4, "disagree": 0}, "on_each_pair's_order": {"agree": 5, "disagree": 0, "too_close_to_tell": 1}, "mean_difference": 0.242, "mean_absolute_difference_as_percent_of_the_mean_size": 18.1, "mean_absolute_difference_in_changes_between_members_as_percent_of_their_mean_size": 14.6}, "HSE06-D3 against RPA+rSE": {"on_each_member's_sign": {"agree": 4, "disagree": 0}, "on_each_pair's_order": {"agree": 5, "disagree": 0, "too_close_to_tell": 1}, "mean_difference": 0.055, "mean_absolute_difference_as_percent_of_the_mean_size": 4.1, "mean_absolute_difference_in_changes_between_members_as_percent_of_their_mean_size": 2.5}, "ωB97M-V against RPA+rSE": {"on_each_member's_sign": {"agree": 4, "disagree": 0}, "on_each_pair's_order": {"agree": 5, "disagree": 0, "too_close_to_tell": 1}, "mean_difference": 0.0025, "mean_absolute_difference_as_percent_of_the_mean_size": 0.9, "mean_absolute_difference_in_changes_between_members_as_percent_of_their_mean_size": 5.4}}}]}